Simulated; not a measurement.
{"series": "OH replaced by X (4.5 per nm², or 2 for each (1×1) cell of the unreconstructed face), on hydroxylated monoclinic ZrO₂(-111), with 4.5 bridging OH per nm²", "what_changes": "the halogen X", "about": "These values are gathered from the members' own records, and the series may have further members that aren't given here. A pair of members is compared in the methods that have both. The methods disagree on it if two put it in opposite orders, each by more than any stated margin, and it's otherwise too close to tell if one is within that margin. Signs are counted likewise. A percentage is null where the mean size is within the margin. Agreement between methods doesn't show that they're right.", "quantities": [{"quantity": "the mean energy of OH(surface) + HX(g) → X(surface) + H₂O(g), in eV", "methods_and_checks": ["r²SCAN+rVV10, on the lowest structures that a search on learned potentials and DFT's relaxations found. A mean or a change counts from the starting surface. RPBE, rev-vdW-DF2 and HSE06 are single points on the r²SCAN+rVV10 structures and lattice, and of those only rev-vdW-DF2 has dispersion. The cell keeps the untreated lattice, so a modified layer can be strained. Energies have no zero-point, thermal or spin–orbit terms, and none is a barrier. These values haven't been checked against measurements."], "members": [{"member": "F", "note": "The added atoms lie on the surface, and break none of its back bonds.", "r²SCAN+rVV10": -0.49, "RPBE": -0.55, "rev-vdW-DF2": -0.45, "HSE06": -0.5}, {"member": "Cl", "note": "The added atoms lie on the surface, and break none of its back bonds.", "r²SCAN+rVV10": -0.36, "RPBE": -0.26, "rev-vdW-DF2": -0.32, "HSE06": -0.36}, {"member": "Br", "note": "The added atoms lie on the surface, and break none of its back bonds.", "r²SCAN+rVV10": -0.38, "RPBE": -0.24, "rev-vdW-DF2": -0.32, "HSE06": -0.37}], "agreement": {"margin": 0.03, "all methods": {"on_each_member's_sign": {"agree": 3, "disagree": 0}, "on_each_pair's_order": {"agree": 2, "disagree": 0, "too_close_to_tell": 1}}, "RPBE against r²SCAN+rVV10": {"on_each_member's_sign": {"agree": 3, "disagree": 0}, "on_each_pair's_order": {"agree": 2, "disagree": 0, "too_close_to_tell": 1}, "mean_difference": 0.06, "mean_absolute_difference_as_percent_of_the_mean_size": 24.4, "mean_absolute_difference_in_changes_between_members_as_percent_of_their_mean_size": 153.8}, "rev-vdW-DF2 against r²SCAN+rVV10": {"on_each_member's_sign": {"agree": 3, "disagree": 0}, "on_each_pair's_order": {"agree": 2, "disagree": 0, "too_close_to_tell": 1}, "mean_difference": 0.0467, "mean_absolute_difference_as_percent_of_the_mean_size": 11.4, "mean_absolute_difference_in_changes_between_members_as_percent_of_their_mean_size": 15.4}, "HSE06 against r²SCAN+rVV10": {"on_each_member's_sign": {"agree": 3, "disagree": 0}, "on_each_pair's_order": {"agree": 2, "disagree": 0, "too_close_to_tell": 1}, "mean_difference": 0.0, "mean_absolute_difference_as_percent_of_the_mean_size": 1.6, "mean_absolute_difference_in_changes_between_members_as_percent_of_their_mean_size": 15.4}}}, {"quantity": "the rise of the vacuum level over the slab's inside, in eV", "methods_and_checks": ["r²SCAN+rVV10, on the lowest structures that a search on learned potentials and DFT's relaxations found. A mean or a change counts from the starting surface. RPBE, rev-vdW-DF2 and HSE06 are single points on the r²SCAN+rVV10 structures and lattice, and of those only rev-vdW-DF2 has dispersion. The cell keeps the untreated lattice, so a modified layer can be strained. Energies have no zero-point, thermal or spin–orbit terms, and none is a barrier. These values haven't been checked against measurements."], "members": [{"member": "F", "r²SCAN+rVV10": 0.84, "RPBE": 0.82, "rev-vdW-DF2": 0.84, "HSE06": 0.86}, {"member": "Cl", "r²SCAN+rVV10": 1.58, "RPBE": 1.56, "rev-vdW-DF2": 1.5, "HSE06": 1.6}, {"member": "Br", "r²SCAN+rVV10": 1.67, "RPBE": 1.61, "rev-vdW-DF2": 1.54, "HSE06": 1.68}], "agreement": {"margin": 0.03, "all methods": {"on_each_member's_sign": {"agree": 3, "disagree": 0}, "on_each_pair's_order": {"agree": 3, "disagree": 0}}, "RPBE against r²SCAN+rVV10": {"on_each_member's_sign": {"agree": 3, "disagree": 0}, "on_each_pair's_order": {"agree": 3, "disagree": 0}, "mean_difference": -0.0333, "mean_absolute_difference_as_percent_of_the_mean_size": 2.4, "mean_absolute_difference_in_changes_between_members_as_percent_of_their_mean_size": 4.8}, "rev-vdW-DF2 against r²SCAN+rVV10": {"on_each_member's_sign": {"agree": 3, "disagree": 0}, "on_each_pair's_order": {"agree": 3, "disagree": 0}, "mean_difference": -0.07, "mean_absolute_difference_as_percent_of_the_mean_size": 5.1, "mean_absolute_difference_in_changes_between_members_as_percent_of_their_mean_size": 15.7}, "HSE06 against r²SCAN+rVV10": {"on_each_member's_sign": {"agree": 3, "disagree": 0}, "on_each_pair's_order": {"agree": 3, "disagree": 0}, "mean_difference": 0.0167, "mean_absolute_difference_as_percent_of_the_mean_size": 1.2, "mean_absolute_difference_in_changes_between_members_as_percent_of_their_mean_size": 1.2}}}, {"quantity": "the energy to take off ZrX₄(g), in eV", "methods_and_checks": ["r²SCAN+rVV10. Each value is one local removal from the lowest structure that a search found, with ligands from within 5 Å. What stays behind was only relaxed, so a value is an upper bound, and can jump by several eV between members with the atom that was within reach and how well its hole heals. All the methods share those structures, so their agreement doesn't make such a jump a trend in etching. None has been checked against a measurement. RPBE, rev-vdW-DF2 and HSE06 are single points on the r²SCAN+rVV10 structures and lattice, and of those only rev-vdW-DF2 has dispersion. The cell keeps the untreated lattice, so a modified layer can be strained. Energies have no zero-point, thermal or spin–orbit terms, and none is a barrier."], "members": [{"member": "F", "note": "Bonds cut: 6 Zr–O and 6 Zr–F. It had none of its 4 ligands, and took 4 from other atoms.", "r²SCAN+rVV10": 8.41, "RPBE": 4.3, "rev-vdW-DF2": 7.22, "HSE06": 6.72}, {"member": "Cl", "note": "Bonds cut: 8 Zr–Cl and 6 Zr–O. It had none of its 4 ligands, and took 4 from other atoms.", "r²SCAN+rVV10": 8.78, "RPBE": 4.18, "rev-vdW-DF2": 7.71, "HSE06": 7.0}, {"member": "Br", "note": "Bonds cut: 8 Zr–Br and 6 Zr–O. It had none of its 4 ligands, and took 4 from other atoms.", "r²SCAN+rVV10": 7.68, "RPBE": 3.1, "rev-vdW-DF2": 6.68, "HSE06": 5.87}], "agreement": {"margin": 0.03, "all methods": {"on_each_member's_sign": {"agree": 3, "disagree": 0}, "on_each_pair's_order": {"agree": 2, "disagree": 1}}, "RPBE against r²SCAN+rVV10": {"on_each_member's_sign": {"agree": 3, "disagree": 0}, "on_each_pair's_order": {"agree": 2, "disagree": 1}, "mean_difference": -4.43, "mean_absolute_difference_as_percent_of_the_mean_size": 53.4, "mean_absolute_difference_in_changes_between_members_as_percent_of_their_mean_size": 44.5}, "rev-vdW-DF2 against r²SCAN+rVV10": {"on_each_member's_sign": {"agree": 3, "disagree": 0}, "on_each_pair's_order": {"agree": 3, "disagree": 0}, "mean_difference": -1.09, "mean_absolute_difference_as_percent_of_the_mean_size": 13.1, "mean_absolute_difference_in_changes_between_members_as_percent_of_their_mean_size": 17.3}, "HSE06 against r²SCAN+rVV10": {"on_each_member's_sign": {"agree": 3, "disagree": 0}, "on_each_pair's_order": {"agree": 3, "disagree": 0}, "mean_difference": -1.76, "mean_absolute_difference_as_percent_of_the_mean_size": 21.2, "mean_absolute_difference_in_changes_between_members_as_percent_of_their_mean_size": 10.9}}}]}